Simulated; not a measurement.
{"formula": "Fr2Co3S4", "space_group": "Ibam", "property": "relaxed structure and formation energy", "method": {"name": "r²SCAN+rVV10", "program": "dft", "known_error": "On compounds with a large volume per atom in our tests, it missed measured formation enthalpies by 0.06 eV per atom and volumes by 1.7% on average."}, "notes": ["DFT took every step of the relaxation. No distortion of lower symmetry was looked for, except any that an order of spins or orbitals brings, so the crystal may be unstable against one.", "The values with spin–orbit coupling rest on a further run, with no atom moved and the spins started along c. All the others leave it out.", "The hull is built from a list of measured and predicted phases of these elements, in the same method. Most of those were relaxed by a learned potential and then loosely by DFT, which in a few left the potential's cell as it was.", "A label such as Co1 counts that element's sites, in the structure's order.", "Nearly all the compounds of Fr from which the hull is built are copies of like elements' compounds, so a missing competing phase is likelier than usual.", "Francium has no stable isotope, so this crystal is radioactive.", "r²SCAN's large moments can open a gap in a chalcogenide or pnictide of Fe, Co or Ni that is really a metal, as FeSe is, though a real gap may also be over twice as wide.", "r²SCAN+rVV10 can choose the wrong magnetic order, or give one to a crystal that really has none."], "caution": "Some of these results are doubtful; see the notes after them.", "structure": {"cell": {"a": 5.676, "b": 11.241, "c": 13.944}, "sites": [["Fr", "8j", 0.2371, 0.3785, 0], ["Co", "4a", 0, 0, 0.25], ["Co", "8g", 0, 0.2653, 0.25], ["S", "16k", 0.2242, 0.1327, 0.163]], "relaxed_in": "r²SCAN+rVV10", "before_relaxation": {"source": "a guess, made by putting other elements into another crystal's structure, with its cell estimated from like compounds, by learned potentials and a fit to DFT's volumes", "space_group": "Ibam", "cell": {"a": 5.625, "b": 11.363, "c": 14.305}, "sites": [["Fr", "8j", 0.236, 0.3774, 0], ["Co", "4a", 0, 0, 0.25], ["Co", "8g", 0, 0.2616, 0.25], ["S", "16k", 0.2283, 0.1309, 0.1594]]}}, "values": {"formation_energy_eV_per_atom": -0.824, "energy_above_hull_meV_per_atom": 0, "band_gap_eV": 0.7, "gap_is_direct": false, "least_direct_gap_eV": 0.93, "density_g_per_cm3": 5.61, "volume_Å3_per_atom": 24.72, "magnetic_order": "antiferromagnetic", "kind_of_order_is_decided_in_this_method": true, "net_moment_μB_per_formula_unit": 0.0, "formation_energy_with_spin_orbit_eV_per_atom": -0.826, "band_gap_with_spin_orbit_eV": 0.69, "dimensions_of_bonding": 3, "is_polar": false, "nearest_neighbours_Å": {"Co–S": 2.29, "Fr–S": 3.58}, "neighbours": {"Fr": "8 S (4 at 3.58, 2 at 3.66 and 2 at 3.70 Å) [FrS₈ cube]", "Co1": "4 S at 2.31 Å [CoS₄ tetrahedron, angles 99 to 116°]", "Co2": "4 S (2 at 2.29 and 2 at 2.31 Å) [CoS₄ tetrahedron, angles 99 to 120°]", "S": "3 Co (1 at 2.29 and 2 at 2.31 Å) and 4 Fr (2 at 3.58, 1 at 3.66 and 1 at 3.70 Å)"}, "shortest_distances_of_other_pairs_Å": {"Co–Co": 2.86, "Fr–Fr": 3.83, "Fr–Co": 3.95}, "lowest_mixture_of_other_formulas": [{"formula": "Fr2CoS2", "space_group": "Ibam", "share_of_atoms": 0.556, "formation_energy_eV_per_atom": -1.006, "structure_is_by_analogy": true}, {"formula": "CoS", "space_group": "F-43m", "share_of_atoms": 0.444, "formation_energy_eV_per_atom": -0.494, "structure_is_from": "our own calculations"}], "energy_above_that_mixture_meV_per_atom": -46}, "notes_on_the_results": {"notes": ["Through its 4 S, Co1 shares edges with 2 Co, and corners with 4 Co (Co–S–Co 115°). Through its 4 S, Co2 shares edges with 3 Co, and corners with 2 Co (Co–S–Co 115°). That count leaves out Fr.", "The formation energy is relative to bcc Fr (a calculated form, as the solid has never been made), ferromagnetic fcc Co (lower in r²SCAN+rVV10 than its usual form) and orthorhombic S₈.", "Another structure of this formula, one built by analogy with a form of Cs₂Ni₃S₄, in space group P6_3/mmc, lies 21 meV per atom above the crystal.", "The relaxed crystal is itself among the listed phases, one built by analogy with a form of Cs₂Co₃S₄.", "A non-collinear magnetic order, of which none was calculated, is likely to be lower.", "The band gap is indirect, from the zone-boundary point k = (0.5, 0, 0.5) to a point near k = (0, 0.52, 0). The least direct gap lies at a point near k = (0, 0.46, 0). Here k is in the reciprocal axes of the conventional cell."]}, "run_times": {"relaxation_and_ground_state": ["r²SCAN+rVV10 single point, 2 runs (18 atoms): 57 s (45 k-points, light settings) and 3.9 min (24 k-points, spin-polarised) on 4 vCPUs (Intel Xeon).", "r²SCAN+rVV10 single point, 32 runs (spin-polarised): from 35 s to 3.5 min (both of those: 18 atoms, 45 k-points, light settings) on 16 vCPUs, summing to 48 min.", "r²SCAN+rVV10 relaxation, 7 runs: from 89 s (18 atoms, 135 k-points, 5 steps) to 9.7 min (36 atoms, 12 k-points, spin-polarised, 6 steps) on 16 vCPUs (Intel Xeon), summing to 41 min.", "r²SCAN+rVV10 single point with band energies, 3 runs (18 atoms, spin-polarised): from 77 s (96 k-points, bands at 15 k-points) to 3.8 min (96 k-points, bands at 71 k-points) on 16 vCPUs, summing to 7.2 min.", "r²SCAN+rVV10+SOC single point with band energies (18 atoms, 45 k-points, bands at 11 k-points): 10 min on 16 vCPUs (Intel Xeon).", "Together these used 28 vCPU-hours."]}}